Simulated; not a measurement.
{"series": "Diffusion of the W vacancy along interfaces of WSi2 (C11b)", "what_changes": "the liner or cap", "about": "These values are gathered from the members' own records, and the series may have further members that aren't given here. A pair of members is compared in the methods that have both. The methods disagree on it if two put it in opposite orders, each by more than any stated margin, and it's otherwise too close to tell if one is within that margin. Signs are counted likewise. A percentage is null where the mean size is within the margin. Agreement between methods doesn't show that they're right.", "quantities": [{"quantity": "migration barrier in the easiest direction, in eV", "methods_and_checks": ["r²SCAN forms and saddles in the DFT code, from a learned potential's search, with the other methods as single points on those structures, scaled to their own lattices. They're at 0 K, with one defect in a small periodic cell. Each migration barrier counts from the lowest state in its own cell, so an interface that binds the mover can have a higher one than the crystal and still carry more. A migration barrier leaves out the cost of forming the defect. Antisites weren't sought beside a guest, while one of the host's own defects stands for any small group that was found with that atom less or more. Guests weren't tried inside the liner or cap. This sort missed its lab check, of activation energies along wires' interfaces. Differences between liners or caps were off by 0.39 eV, or 128% of their measured size. Real liners and caps are often amorphous, and ours are crystals."], "members": [{"member": "coincidence interface of tetragonal WSi2(110) with N-terminated TiN(111)", "r²SCAN": 2.43, "PBEsol": 2.32, "RPBE": 2.32}, {"member": "coincidence interface of tetragonal WSi2(110) with Ta-terminated WC-type TaN(0001)", "note": "At the interface its lowest form is Si on W and an empty site of Si, which in r²SCAN is 0.24 eV under the lowest listed one with no antisite. For the W vacancy, at the interface: in this narrow cell it can travel through its periodic image, by a closed row of displaced atoms or by leaving a part of itself behind, which is no lone defect's route. Such forms, and the hops whose proposed paths do so, were set aside. ", "r²SCAN": 4.12, "PBEsol": 3.84, "RPBE": 3.72}, {"member": "coincidence interface of tetragonal WSi2(110) with Ti-terminated TiN(111)", "r²SCAN": 4.36, "PBEsol": 4.08, "RPBE": 3.89}], "agreement": {"margin": 0.05, "all methods": {"on_each_member's_sign": {"agree": 3, "disagree": 0}, "on_each_pair's_order": {"agree": 3, "disagree": 0}}, "PBEsol against r²SCAN": {"on_each_member's_sign": {"agree": 3, "disagree": 0}, "on_each_pair's_order": {"agree": 3, "disagree": 0}, "mean_difference": -0.223, "mean_absolute_difference_as_percent_of_the_mean_size": 6.1, "mean_absolute_difference_in_changes_between_members_as_percent_of_their_mean_size": 8.8}, "RPBE against r²SCAN": {"on_each_member's_sign": {"agree": 3, "disagree": 0}, "on_each_pair's_order": {"agree": 3, "disagree": 0}, "mean_difference": -0.327, "mean_absolute_difference_as_percent_of_the_mean_size": 9.0, "mean_absolute_difference_in_changes_between_members_as_percent_of_their_mean_size": 18.7}}}, {"quantity": "segregation energy of the lowest state, in eV (negative where it's bound)", "methods_and_checks": ["r²SCAN forms and saddles in the DFT code, from a learned potential's search, with the other methods as single points on those structures, scaled to their own lattices. They're at 0 K, with one defect in a small periodic cell. Each migration barrier counts from the lowest state in its own cell, so an interface that binds the mover can have a higher one than the crystal and still carry more. A migration barrier leaves out the cost of forming the defect. Antisites weren't sought beside a guest, while one of the host's own defects stands for any small group that was found with that atom less or more. Guests weren't tried inside the liner or cap. This sort missed its lab check, of activation energies along wires' interfaces. Differences between liners or caps were off by 0.39 eV, or 128% of their measured size. Real liners and caps are often amorphous, and ours are crystals. The perfect crystal's energy, from which a segregation energy counts, is corrected to a cell of 432 sites, by a method's own change there, or else by that of r²SCAN (or RPBE, for RPBE+D4). In MoSi2 and WSi2 a defect's energy can converge slowly with the cell's size. So a weak binding's sign may differ at a lower coverage. "], "members": [{"member": "coincidence interface of tetragonal WSi2(110) with N-terminated TiN(111)", "r²SCAN": -2.81, "PBEsol": -2.22, "RPBE": -2.42}, {"member": "coincidence interface of tetragonal WSi2(110) with Ta-terminated WC-type TaN(0001)", "note": "At the interface its lowest form is Si on W and an empty site of Si, which in r²SCAN is 0.24 eV under the lowest listed one with no antisite. For the W vacancy, at the interface: in this narrow cell it can travel through its periodic image, by a closed row of displaced atoms or by leaving a part of itself behind, which is no lone defect's route. Such forms, and the hops whose proposed paths do so, were set aside. ", "r²SCAN": -2.03, "PBEsol": -1.75, "RPBE": -1.73}, {"member": "coincidence interface of tetragonal WSi2(110) with Ti-terminated TiN(111)", "r²SCAN": -1.78, "PBEsol": -1.56, "RPBE": -1.5}], "agreement": {"margin": 0.05, "all methods": {"on_each_member's_sign": {"agree": 3, "disagree": 0}, "on_each_pair's_order": {"agree": 3, "disagree": 0}}, "PBEsol against r²SCAN": {"on_each_member's_sign": {"agree": 3, "disagree": 0}, "on_each_pair's_order": {"agree": 3, "disagree": 0}, "mean_difference": 0.363, "mean_absolute_difference_as_percent_of_the_mean_size": 16.5, "mean_absolute_difference_in_changes_between_members_as_percent_of_their_mean_size": 35.9}, "RPBE against r²SCAN": {"on_each_member's_sign": {"agree": 3, "disagree": 0}, "on_each_pair's_order": {"agree": 3, "disagree": 0}, "mean_difference": 0.323, "mean_absolute_difference_as_percent_of_the_mean_size": 14.7, "mean_absolute_difference_in_changes_between_members_as_percent_of_their_mean_size": 10.7}}}, {"quantity": "migration barrier in the easiest direction less the perfect crystal's, in eV", "methods_and_checks": ["r²SCAN forms and saddles in the DFT code, from a learned potential's search, with the other methods as single points on those structures, scaled to their own lattices. They're at 0 K, with one defect in a small periodic cell. Each migration barrier counts from the lowest state in its own cell, so an interface that binds the mover can have a higher one than the crystal and still carry more. A migration barrier leaves out the cost of forming the defect. Antisites weren't sought beside a guest, while one of the host's own defects stands for any small group that was found with that atom less or more. Guests weren't tried inside the liner or cap. This sort missed its lab check, of activation energies along wires' interfaces. Differences between liners or caps were off by 0.39 eV, or 128% of their measured size. Real liners and caps are often amorphous, and ours are crystals."], "members": [{"member": "coincidence interface of tetragonal WSi2(110) with N-terminated TiN(111)", "r²SCAN": -3.97, "PBEsol": -3.71, "RPBE": -3.43}, {"member": "coincidence interface of tetragonal WSi2(110) with Ta-terminated WC-type TaN(0001)", "note": "At the interface its lowest form is Si on W and an empty site of Si, which in r²SCAN is 0.24 eV under the lowest listed one with no antisite. For the W vacancy, at the interface: in this narrow cell it can travel through its periodic image, by a closed row of displaced atoms or by leaving a part of itself behind, which is no lone defect's route. Such forms, and the hops whose proposed paths do so, were set aside. ", "r²SCAN": -2.28, "PBEsol": -2.18, "RPBE": -2.02}, {"member": "coincidence interface of tetragonal WSi2(110) with Ti-terminated TiN(111)", "r²SCAN": -2.04, "PBEsol": -1.95, "RPBE": -1.85}], "agreement": {"margin": 0.05, "all methods": {"on_each_member's_sign": {"agree": 3, "disagree": 0}, "on_each_pair's_order": {"agree": 3, "disagree": 0}}, "PBEsol against r²SCAN": {"on_each_member's_sign": {"agree": 3, "disagree": 0}, "on_each_pair's_order": {"agree": 3, "disagree": 0}, "mean_difference": 0.15, "mean_absolute_difference_as_percent_of_the_mean_size": 5.4, "mean_absolute_difference_in_changes_between_members_as_percent_of_their_mean_size": 8.8}, "RPBE against r²SCAN": {"on_each_member's_sign": {"agree": 3, "disagree": 0}, "on_each_pair's_order": {"agree": 3, "disagree": 0}, "mean_difference": 0.33, "mean_absolute_difference_as_percent_of_the_mean_size": 11.9, "mean_absolute_difference_in_changes_between_members_as_percent_of_their_mean_size": 18.1}}}, {"quantity": "activation energy of that mover's dilute flux in the easiest direction less the perfect crystal's, in eV (with the segregation energy counted)", "methods_and_checks": ["r²SCAN forms and saddles in the DFT code, from a learned potential's search, with the other methods as single points on those structures, scaled to their own lattices. They're at 0 K, with one defect in a small periodic cell. Each migration barrier counts from the lowest state in its own cell, so an interface that binds the mover can have a higher one than the crystal and still carry more. A migration barrier leaves out the cost of forming the defect. Antisites weren't sought beside a guest, while one of the host's own defects stands for any small group that was found with that atom less or more. Guests weren't tried inside the liner or cap. This sort missed its lab check, of activation energies along wires' interfaces. Differences between liners or caps were off by 0.39 eV, or 128% of their measured size. Real liners and caps are often amorphous, and ours are crystals. The perfect crystal's energy, from which a segregation energy counts, is corrected to a cell of 432 sites, by a method's own change there, or else by that of r²SCAN (or RPBE, for RPBE+D4). In MoSi2 and WSi2 a defect's energy can converge slowly with the cell's size. So a weak binding's sign may differ at a lower coverage. "], "members": [{"member": "coincidence interface of tetragonal WSi2(110) with N-terminated TiN(111)", "r²SCAN": -6.78, "PBEsol": -5.93, "RPBE": -5.85}, {"member": "coincidence interface of tetragonal WSi2(110) with Ta-terminated WC-type TaN(0001)", "note": "At the interface its lowest form is Si on W and an empty site of Si, which in r²SCAN is 0.24 eV under the lowest listed one with no antisite. For the W vacancy, at the interface: in this narrow cell it can travel through its periodic image, by a closed row of displaced atoms or by leaving a part of itself behind, which is no lone defect's route. Such forms, and the hops whose proposed paths do so, were set aside. ", "r²SCAN": -4.3, "PBEsol": -3.93, "RPBE": -3.75}, {"member": "coincidence interface of tetragonal WSi2(110) with Ti-terminated TiN(111)", "r²SCAN": -3.82, "PBEsol": -3.51, "RPBE": -3.35}], "agreement": {"margin": 0.05, "all methods": {"on_each_member's_sign": {"agree": 3, "disagree": 0}, "on_each_pair's_order": {"agree": 3, "disagree": 0}}, "PBEsol against r²SCAN": {"on_each_member's_sign": {"agree": 3, "disagree": 0}, "on_each_pair's_order": {"agree": 3, "disagree": 0}, "mean_difference": 0.51, "mean_absolute_difference_as_percent_of_the_mean_size": 10.3, "mean_absolute_difference_in_changes_between_members_as_percent_of_their_mean_size": 18.2}, "RPBE against r²SCAN": {"on_each_member's_sign": {"agree": 3, "disagree": 0}, "on_each_pair's_order": {"agree": 3, "disagree": 0}, "mean_difference": 0.65, "mean_absolute_difference_as_percent_of_the_mean_size": 13.1, "mean_absolute_difference_in_changes_between_members_as_percent_of_their_mean_size": 15.5}}}]}